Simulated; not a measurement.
{"subject": "Segregation of Sc to the (11-21)[1-100] symmetric tilt boundary of Ru (hcp)", "series": ["Guests at the (11-21)[1-100] symmetric tilt boundary of Ru (hcp), in which the guest changes", "Sc at the grain boundaries of Ru (hcp), in which the boundary changes", "Sc at the (11-21)[1-100] symmetric tilt boundary of hcp metals, in which the host changes"], "method": "Plane-wave PAW r²SCAN, at a cutoff of 450 eV, with no spin–orbit coupling, zero-point energy or entropy. The periodic cell has 160 sites and one guest for every 0.84 nm² of the boundary, 9.4 Å from its images. Its size is fixed, and its second boundary, whose atoms are held, is 12.9 Å away. The learned potential PET-MAD proposed forms at the boundary from 21 starts. r²SCAN relaxed 6 of those forms, mostly the likeliest to be lowest. The perfect crystal, in a cell of 96 sites, was searched likewise. The starts had the guest both on sites and in holes, and an atom that it replaces goes to the perfect crystal. A guest beside a vacancy wasn't tried, and a large one may lie lower there. Relaxations ran to 0.015 eV/Å, looser than the program's default, on 5 k-points with a Gaussian smearing of 0.25 eV. Each energy is a single point on 29 k-points, at a smearing of 0.15 eV, with a search for lower electronic states, extrapolated to no smearing. In those the program solves a few k-points and interpolates to the rest, which isn't its default, and the search's trials take a coarser mesh. The other cells' meshes are about as dense. The other methods are such single points on r²SCAN's lowest structures, scaled to their own volume of Ru: PBEsol (360 eV, lengths × 0.9954) and RPBE (360 eV, lengths × 1.0116). Neighbours are an element's atoms up to 1.25 times as far as its nearest. A segregation energy is a form's energy less that of the guest's lowest form in the perfect crystal, so a negative one means that the boundary binds it. Whether the guest would dissolve or precipitate isn't tested.", "known_errors": "In our tests on 14 cases in metals, twice the area moved the lowest segregation energy by 0.04 eV on average (6% of the mean size, and at most 0.20 eV), and the change in the work of separation by 0.05 eV on average (5% of the mean size, and at most 0.39 eV). Harder searches on other potentials found a form over 0.05 eV lower, in the bulk or at the boundary, in none of 40 random cases, and on the faces in 1 of 40.", "lab_check": "This sort missed its lab check, of segregation energies in metals. Differences between guests' enthalpies in one metal were off by 0.43 eV, or 139% of their measured size. The median of three of our higher-energy boundaries stood for a polycrystal. Ours is the lowest site's energy at 0 K, while a measurement is made hot, and averages over many sites.", "clean_boundary": {"method": "r²SCAN", "crystal": "hcp", "disorientation_deg": 35.21, "energy_J_m2": 0.995, "excess_volume_A": 0.05, "work_of_separation_J_m2": 6.13, "roomiest_hole_radius_A": 1.89, "roomiest_hole_radius_in_the_bulk_A": 1.89, "repeat_in_coincidence_cells": 1, "found_by": "A search of 2,897 trials on interatomic potentials, ranked by the learned PET-MAD, varied the grains' slide, the boundary's number of atoms and its repeat, at the crystal's composition. r²SCAN relaxed the lowest candidates, and this is the lowest of those that ended soundly, or the simplest that ties with it."}, "in_the_perfect_crystal": [{"form": "in place of Ru", "r²SCAN": {"site_without_the_guest": {"neighbours": "12 Ru at a mean 2.67 Å", "Voronoi_volume_A3": 13.5}, "guest_to_neighbours_A": {"Ru": [2.7, 2.7, 2.7, 2.7, 2.7, 2.7, 2.75, 2.75, 2.75, 2.75, 2.76, 2.76]}, "guest_Voronoi_volume_A3": 14.4, "largest_move_of_the_host_A": 0.06, "guest_Bader_charge_e": 1.5, "guest_Hirshfeld_moment_muB": 0.0}, "PBEsol": {"guest_Hirshfeld_moment_muB": 0.0}, "RPBE": {"guest_Hirshfeld_moment_muB": 0.0}}], "at_the_boundary": [{"form": "in place of Ru, 1.3 Å from the plane (the roomiest site)", "such_places_per_nm2": 9.55, "r²SCAN": {"site_without_the_guest": {"neighbours": "12 Ru at a mean 2.70 Å", "Voronoi_volume_A3": 13.7}, "guest_to_neighbours_A": {"Ru": [2.59, 2.62, 2.63, 2.68, 2.72, 2.73, 2.77, 2.79, 2.81, 2.82, 2.93, 3.1]}, "guest_Voronoi_volume_A3": 14.6, "largest_move_of_the_host_A": 0.19, "guest_Bader_charge_e": 1.49, "guest_Hirshfeld_moment_muB": 0.0, "segregation_energy_eV": -0.58}, "PBEsol": {"guest_Hirshfeld_moment_muB": 0.0}, "RPBE": {"guest_Hirshfeld_moment_muB": 0.0}}, {"form": "in place of Ru, 0.7 Å from the plane", "such_places_per_nm2": 9.55, "r²SCAN": {"site_without_the_guest": {"neighbours": "12 Ru at a mean 2.71 Å", "Voronoi_volume_A3": 13.7}, "guest_to_neighbours_A": {"Ru": [2.57, 2.63, 2.63, 2.69, 2.7, 2.73, 2.76, 2.77, 2.8, 2.85, 2.96, 3.06]}, "guest_Voronoi_volume_A3": 14.6, "largest_move_of_the_host_A": 0.13, "guest_Bader_charge_e": 1.49, "guest_Hirshfeld_moment_muB": 0.0, "segregation_energy_eV": -0.54}}, {"form": "in place of Ru, on the plane", "such_places_per_nm2": 4.77, "r²SCAN": {"site_without_the_guest": {"neighbours": "12 Ru at a mean 2.70 Å", "Voronoi_volume_A3": 13.7}, "guest_to_neighbours_A": {"Ru": [2.6, 2.61, 2.65, 2.65, 2.7, 2.7, 2.78, 2.78, 2.8, 2.8, 2.94, 2.94]}, "guest_Voronoi_volume_A3": 14.4, "largest_move_of_the_host_A": 0.09, "guest_Bader_charge_e": 1.48, "guest_Hirshfeld_moment_muB": 0.0, "segregation_energy_eV": -0.38}}, {"form": "in place of Ru, 1.9 Å from the plane", "such_places_per_nm2": 9.55, "r²SCAN": {"site_without_the_guest": {"neighbours": "12 Ru at a mean 2.68 Å", "Voronoi_volume_A3": 13.6}, "guest_to_neighbours_A": {"Ru": [2.64, 2.65, 2.66, 2.71, 2.72, 2.72, 2.73, 2.75, 2.8, 2.81, 2.89, 2.89]}, "guest_Voronoi_volume_A3": 14.6, "largest_move_of_the_host_A": 0.24, "guest_Bader_charge_e": 1.49, "guest_Hirshfeld_moment_muB": 0.0, "segregation_energy_eV": -0.37}}, {"form": "in place of Ru, 2.6 Å from the plane (the tightest site)", "such_places_per_nm2": 9.55, "r²SCAN": {"site_without_the_guest": {"neighbours": "12 Ru at a mean 2.67 Å", "Voronoi_volume_A3": 13.4}, "guest_to_neighbours_A": {"Ru": [2.69, 2.69, 2.7, 2.7, 2.7, 2.71, 2.71, 2.75, 2.77, 2.78, 2.79, 2.79]}, "guest_Voronoi_volume_A3": 14.4, "largest_move_of_the_host_A": 0.16, "guest_Bader_charge_e": 1.49, "guest_Hirshfeld_moment_muB": 0.0, "segregation_energy_eV": -0.18}}, {"form": "in place of Ru, 3.2 Å from the plane", "such_places_per_nm2": 9.55, "r²SCAN": {"site_without_the_guest": {"neighbours": "12 Ru at a mean 2.67 Å", "Voronoi_volume_A3": 13.4}, "guest_to_neighbours_A": {"Ru": [2.67, 2.68, 2.7, 2.7, 2.7, 2.72, 2.72, 2.77, 2.77, 2.78, 2.79, 2.8]}, "guest_Voronoi_volume_A3": 14.4, "largest_move_of_the_host_A": 0.21, "guest_Bader_charge_e": 1.49, "guest_Hirshfeld_moment_muB": 0.0, "segregation_energy_eV": -0.1}}], "lowest_form": {"segregation_energy_eV": {"r²SCAN": -0.58, "PBEsol": -0.61, "RPBE": -0.54}, "agreement": "The methods agree on the sign. In r²SCAN, PBEsol and RPBE the boundary binds the guest. They span 0.07 eV, or 11% of the largest."}, "cohesion": {"method": "The cell is parted at the weakest cut that was found for the clean boundary (others may be as weak) by 13 Å of vacuum, with a dipole correction, and relaxed. The change in the work of separation is the guest's energy on the faces less that in its lowest form at the boundary (Rice and Wang's measure), so a positive one strengthens it and a negative one embrittles it. This is ideal brittle parting, with no plasticity, and it matters only as far as the guest gathers there. r²SCAN relaxed 4 of the potential's forms on the faces.", "lab_check": "This sort passed its lab check, of the sign of a guest's effect on cohesion in metals. Most of those measurements are loose, and the size of the change is unchecked.", "doubts": ["Some of these results are doubtful; see the notes after them."], "with_the_guest_in_its_lowest_form_on_or_just_under_either_face": {"form": "in place of Ru, 0.3 Å beyond the outermost plane of a face", "r²SCAN": {"site_without_the_guest": {"neighbours": "6 Ru at a mean 2.59 Å"}, "guest_off_that_site_A": 0.34, "guest_to_neighbours_A": {"Ru": [2.66, 2.68, 2.77, 2.78, 2.82, 2.92]}, "largest_move_of_the_host_A": 0.1, "guest_Bader_charge_e": 1.45, "guest_Hirshfeld_moment_muB": 0.01, "change_in_work_function_eV": -0.44, "segregation_energy_eV": -2.16}, "PBEsol": {"guest_Hirshfeld_moment_muB": 0.0}, "RPBE": {"guest_Hirshfeld_moment_muB": 0.0}, "change_in_work_of_separation_eV_per_guest": {"r²SCAN": -1.58, "PBEsol": -1.81, "RPBE": -1.45}, "at_this_coverage": {"r²SCAN": {"J_m2": -0.3, "percent_of_the_clean_work": -4.9}}, "agreement": "The methods agree on the sign. In r²SCAN, PBEsol and RPBE it lowers the work of separation of the boundary. They span 0.36 eV, or 20% of the largest."}, "with_the_guest_left_where_that_cut_finds_it": {"form": "in place of Ru, 0.2 Å beneath the outermost plane of a face", "r²SCAN": {"site_without_the_guest": {"neighbours": "8 Ru at a mean 2.63 Å"}, "guest_off_that_site_A": 0.4, "guest_to_neighbours_A": {"Ru": [2.63, 2.74, 2.78, 2.78, 2.8, 2.84, 2.92, 3.02]}, "largest_move_of_the_host_A": 0.2, "guest_Bader_charge_e": 1.49, "guest_Hirshfeld_moment_muB": 0.08, "change_in_work_function_eV": -0.17, "segregation_energy_eV": -1.67}, "PBEsol": {"guest_Hirshfeld_moment_muB": 0.0}, "RPBE": {"guest_Hirshfeld_moment_muB": 0.0}, "change_in_work_of_separation_eV_per_guest": {"r²SCAN": -1.08, "PBEsol": -1.21, "RPBE": -1.0}, "at_this_coverage": {"r²SCAN": {"J_m2": -0.21, "percent_of_the_clean_work": -3.4}}, "agreement": "The methods agree on the sign. In r²SCAN, PBEsol and RPBE it lowers the work of this parting, which isn't the easiest. They span 0.21 eV, or 17% of the largest."}, "notes_on_the_results": {"doubts": ["In r²SCAN, on the faces, the cell without the guest is magnetic, which may be an artefact."]}}, "structure": {"about": "The lowest form at the boundary, relaxed in r²SCAN, in Å, from the guest outwards. The boundary is normal to z.", "cell": [[9.367, 0.0, 0.0], [-4.684, 8.943, 0.0], [0.0, 0.0, 25.881]], "atoms": "Sc 0.00 0.00 0.00; Ru 2.25 0.26 1.27; Ru -1.46 -2.10 0.56; Ru -1.51 2.03 -0.73; Ru -0.32 -0.09 2.66; Ru 0.87 1.62 -2.00; Ru -2.32 -0.46 -1.37; Ru 0.87 -2.54 -0.68; Ru 1.04 2.52 0.61; Ru 0.06 -0.88 -2.67; Ru 2.41 -0.46 -1.38; Ru -2.59 0.26 1.34; Ru 1.17 -2.08 1.99; Ru -1.15 2.34 1.94; Ru -1.49 1.16 -3.26; Ru -1.48 -2.87 -2.00; Ru 3.21 1.96 -0.70; Ru 3.24 -2.06 0.53; Ru 1.19 1.94 3.20; Ru 0.04 4.01 -1.33; Ru -1.15 -2.54 3.21; Ru -0.13 -4.21 1.27; Ru 2.03 -0.48 3.88; Ru -3.77 2.41 0.56; Ru -3.54 -2.10 2.00; Ru -3.82 1.58 -1.99; Ru -4.65 -0.03 -0.08; Ru 0.85 0.76 -4.58; Ru -2.28 -1.28 -3.93; Ru -2.65 -0.48 3.88; Ru 3.18 1.17 -3.29; Ru 0.84 -3.31 -3.29; Ru 3.18 -2.90 -1.99; Ru 2.41 -1.28 -3.93; Ru -1.12 1.56 4.52; Ru -2.32 4.44 -0.08; Ru -2.28 -4.47 -0.12; Ru -2.28 3.61 -2.65; Ru 0.06 3.20 -3.93; Ru 2.41 3.63 -2.64; Ru 4.40 -0.06 2.61; Ru -3.47 1.96 3.23; Ru -0.33 -0.90 5.16; Ru 3.53 -2.52 3.23; Ru 2.03 4.39 2.58; Ru 0.06 -1.69 -5.21; Ru 4.74 -0.88 -2.62; Ru 1.23 -2.93 4.51; Ru -0.30 3.99 3.86; Ru -2.62 4.40 2.59; Ru 3.57 1.55 4.51; Ru -3.84 0.75 -4.58; Ru 1.23 1.13 5.81; Ru -1.50 0.34 -5.85; Ru -1.50 -3.72 -4.58; Ru 5.55 -2.50 -0.68; Ru 4.47 -4.20 1.31; Ru -4.67 4.02 -1.36; Ru -2.29 2.78 -5.21; Ru 2.40 2.78 -5.22; Ru 2.01 3.57 5.14; Ru -5.86 2.40 1.97; Ru 3.19 0.34 -5.85; Ru 3.19 -3.73 -4.58; Ru -1.11 -3.34 5.81; Ru 4.35 -0.90 5.17; Ru -2.67 3.57 5.16; Ru -3.45 1.14 5.81; Ru -4.62 3.18 -3.93; Ru 2.02 -1.31 6.45; Ru 0.06 2.37 -6.50; Ru -2.67 -1.31 6.46; Ru 0.84 -0.07 -7.15; Ru -0.32 3.16 6.46; Ru -2.29 -2.10 -6.50; Ru 0.84 -4.13 -5.85; Ru -1.11 0.73 7.10; Ru 5.52 -3.31 -3.28; Ru 2.40 -2.10 -6.50; Ru 4.74 -1.69 -5.22; Ru -4.99 4.00 3.87; Ru 3.58 -3.34 5.80; Ru -0.32 -1.71 7.74; Ru 3.57 0.73 7.10; Ru 5.91 -2.93 4.51; Ru -3.85 -0.07 -7.15; Ru 1.23 -3.74 7.10; Ru 0.06 -2.51 -7.79; Ru -4.63 2.37 -6.50; Ru -2.28 1.96 -7.80; Ru 2.40 1.96 -7.80; Ru 2.02 2.76 7.73; Ru 1.23 0.32 8.37; Ru -1.50 4.40 -7.15; Ru -1.50 -0.49 -8.43; Ru -2.66 2.76 7.74; Ru -5.01 3.17 6.45; Ru 3.18 -0.49 -8.43; Ru 4.36 -1.71 7.74; Ru 5.53 -4.13 -5.85; Ru -3.45 0.33 8.37; Ru 0.03 1.53 -9.08; Ru -0.32 2.36 9.02; Ru 0.84 3.98 -8.44; Ru -1.11 -4.15 8.37; Ru 4.74 -2.51 -7.80; Ru 2.02 -2.11 9.02; Ru -2.66 -2.12 9.01; Ru -1.10 -0.08 9.67; Ru 0.88 -0.89 -9.74; Ru -2.32 -2.94 -9.08; Ru 2.37 -2.94 -9.07; Ru 5.92 -3.75 7.10; Ru 3.57 -4.15 8.37; Ru -3.84 3.98 -8.43; Ru 3.58 -0.08 9.67; Ru -4.66 1.53 -9.08; Ru -6.19 4.40 -7.14; Ru -1.47 3.58 -9.74; Ru -3.81 -0.89 -9.74; Ru -5.01 2.36 9.02; Ru -0.32 -2.52 10.32; Ru -2.32 1.12 -10.34; Ru 2.37 1.12 -10.34; Ru 1.24 4.39 9.66; Ru 2.02 1.95 10.32; Ru -2.67 1.95 10.32; Ru 0.03 -3.35 -10.34; Ru 1.23 -0.50 10.95; Ru -1.44 -1.32 -10.96; Ru -3.44 4.39 9.66; Ru 0.90 3.15 -10.96; Ru 4.36 -2.52 10.32; Ru -3.45 -0.50 10.95; Ru 3.24 -1.32 -10.96; Ru -0.29 1.53 11.59; Ru -1.11 3.97 10.95; Ru -0.13 0.82 -11.68; Ru 4.71 -3.35 -10.34; Ru -3.78 3.15 -10.96; Ru -6.15 3.58 -9.74; Ru 2.05 -2.95 11.59; Ru -2.63 -2.95 11.60; Ru -1.14 -0.89 12.26; Ru 2.21 -3.65 -11.68; Ru -2.47 -3.65 -11.68; Ru 1.18 -1.32 -12.40; Ru -4.82 0.82 -11.68; Ru -4.97 1.53 11.59; Ru 3.54 -0.89 12.26; Ru 1.20 3.58 12.26; Ru -1.16 3.15 -12.40; Ru -3.51 -1.32 -12.40; Ru -5.79 3.97 10.95; Ru 2.05 1.12 12.86; Ru -2.63 1.12 12.86; Ru -3.48 3.58 12.26; Ru -0.29 -3.35 12.86; Ru 4.39 -3.35 12.86; Ru -5.85 3.15 -12.40"}, "run_times": ["relaxations with the learned potential PET-MAD, which propose the guest's sites, 3 runs (96 to 160 atoms): 161 to 374 s each on 16 vCPUs (AMD EPYC).", "r²SCAN relaxation, 4 runs (96 to 97 atoms): 79 to 492 s each on 8 vCPUs (AMD EPYC, Intel Xeon).", "r²SCAN single point, with a search for lower electronic states, in the DFT code, 2 runs (96 atoms): 659 to 852 s each on 8 vCPUs (AMD EPYC).", "PBEsol stresses of the perfect crystal, for its lattice, in the DFT code (2 atoms): 13 s on 16 vCPUs (AMD EPYC).", "PBEsol single point, with a search for lower electronic states, in the DFT code, 2 runs (96 atoms): 295 to 557 s each on 8 vCPUs (AMD EPYC).", "RPBE stresses of the perfect crystal, for its lattice, in the DFT code (2 atoms): 13 s on 16 vCPUs (AMD EPYC).", "RPBE single point, with a search for lower electronic states, in the DFT code, 2 runs (96 atoms): 255 to 574 s each on 8 vCPUs (AMD EPYC).", "r²SCAN relaxation, 12 runs (160 to 161 atoms): 11 to 116 s each on one H200.", "r²SCAN relaxation, 6 runs (160 atoms): 270 to 416 s each on 16 vCPUs (AMD EPYC, Intel Xeon).", "r²SCAN single point, with a search for lower electronic states, in the DFT code, 15 runs (160 to 161 atoms): 58 to 458 s each on one H200.", "PBEsol single point, with a search for lower electronic states, in the DFT code, 5 runs (160 atoms): 25 to 104 s each on one H200.", "RPBE single point, with a search for lower electronic states, in the DFT code, 4 runs (160 atoms): 28 to 66 s each on one H200.", "RPBE single point, with a search for lower electronic states, in the DFT code (160 atoms): 30 s on one H100."]}